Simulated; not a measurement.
{"formula": "FrRb4Br5", "space_group": "Immm", "property": "Bader charges", "method": {"name": "r²SCAN+rVV10, with Bader's analysis of the density", "program": "our DFT code", "known_error": "In our tests on over 100 crystals, our DFT code's and VASP's mean charges of an element differed by 0.01 e in the median, and by about 0.3 e at most, in perchlorates, where our DFT code's match a calculation with all the electrons."}, "notes": ["A Bader charge is not an oxidation state: in a salt it's usually smaller, and in an alloy it also counts how the atoms share the space.", "Our own script averages the atoms' charges, and gives any maximum of the density on a bond between two like atoms of a non-metal or metalloid to those atoms.", "The values leave out spin–orbit coupling.", "The remaining notes are on the crystal's structure and ground state.", "Nearly all the compounds of Fr from which the hull is built are copies of like elements' compounds, so a missing competing phase is likelier than usual.", "The gap of a halide in r²SCAN+rVV10 is typically 25 to 35% too narrow, by our tests.", "With spin–orbit coupling a gap in r²SCAN+rVV10 is usually too narrow, so it needn't be nearer the real one than the gap without."], "structure": {"cell": {"a": 4.894, "b": 6.989, "c": 24.672}, "sites": [["Fr", "2a", 0, 0, 0], ["Rb", "4i", 0, 0, 0.2045], ["Rb", "4i", 0, 0, 0.3989], ["Br", "2d", 0.5, 0, 0.5], ["Br", "4j", 0.5, 0, 0.1092], ["Br", "4j", 0.5, 0, 0.302]], "relaxed_in": "r²SCAN+rVV10", "starting_structure": "a guess, made by putting other elements into another crystal's structure, with its cell estimated from like compounds, by learned potentials and a fit to DFT's volumes"}, "values": {"mean_charges_e": {"Fr": 0.83, "Rb": 0.84, "Br": -0.84}, "mean_basin_volumes_Å3": {"Fr": 44.4, "Rb": 30.3, "Br": 49.0}}, "ground_state": {"method": "r²SCAN+rVV10", "program": "our DFT code", "energy_above_hull_meV_per_atom": 22, "magnetic_order": "none"}, "notes_on_the_results": {"notes": ["The basins leave out 3% of the cell, where the density is under 0.001 electrons per bohr³."]}, "run_times": {"this_property": ["Our DFT code, r²SCAN+rVV10 single point with Bader charges (10 atoms, 96 k-points): 34 s on 4 vCPUs (AMD EPYC)."]}}